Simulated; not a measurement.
{"formula": "Sc(TeO3)Cl", "space_group": "Pnma", "property": "orbital make-up of the electronic states", "method": {"name": "r²SCAN, with Löwdin's projections of the states", "program": "our DFT code", "known_error": "In our tests on 61 crystals, our DFT code and VASP agreed within 0.05 eV on a centre and 1 point on a share nine times in ten, but another choice of orbitals often changes a share by 10 to 60% of itself, and typically moves a centre by 0.1 eV, or by 0.3 for an early metal's d and 0.7 for a metal's p."}, "notes": ["Our DFT code projects the states on free atoms' orbitals, made orthogonal by Löwdin's method, and our own script averages over energy, so counts and shares are approximate.", "A shell's centre is the mean energy of the middle 80% of its filled states, over all its element's atoms, and its marks are the means around their 10% and 90% points. Its count includes its share of the bonds, so a formally empty shell has one too.", "What a shell has below the lowest energy that is counted, as in the 2s bands of N, O and F, is left out, so its count can be short.", "Energies are from the valence-band top, and states are counted down to −12 eV, or −17 for Te 5s. A shell may have gaps between its marks, so its centre is a mean and needn't be a level. Weight in a distant band can pull a mark far out, and the centre too.", "The shares of the highest filled and the lowest empty state are means over any states that are degenerate with them. Those within 0.3 eV can differ, since a flatter band nearby can outweigh that state.", "The rest of the states lies in shells that aren't named, such as most elements' outer s, or in no orbital, as between the atoms. Most metals' empty p shells aren't projected on, so their neighbours' counts and shares take in part of that weight.", "The d shell of Sc is wide enough to take in part of the neighbours' states, so its weight in the filled states can be too high.", "These states are calculated without spin–orbit coupling, which would split Te 5p.", "The remaining notes are on the crystal's structure and ground state.", "The gap in r²SCAN is typically 20 to 30% too narrow, by our tests."], "structure": {"cell": {"a": 7.297, "b": 6.53, "c": 8.728}, "sites": [["Sc", "4c", 0.082, 0.25, 0.032], ["Te", "4c", 0.1836, 0.25, 0.6341], ["Cl", "4c", 0.4209, 0.25, 0.1958], ["O", "4c", 0.2378, 0.25, 0.8412], ["O", "8d", 0.1359, 0.5605, 0.0707]], "relaxed_in": "r²SCAN", "starting_structure": "a guess, made by putting other elements into another crystal's structure, and relaxing or resizing it with learned potentials"}, "values": {"filled_shells": {"Sc 3d": {"electrons_per_atom": 1.2, "centre_eV": -2.51, "lower_mark_eV": -4.9, "upper_mark_eV": -0.9}, "Te 5s": {"electrons_per_atom": 1.3, "centre_eV": -7.65, "lower_mark_eV": -9.4, "upper_mark_eV": -0.6}, "Te 5p": {"electrons_per_atom": 1.9, "centre_eV": -3.81, "lower_mark_eV": -4.9, "upper_mark_eV": -0.9}, "Cl 3p": {"electrons_per_atom": 5.6, "centre_eV": -1.16, "lower_mark_eV": -2.6, "upper_mark_eV": -0.3}, "O 2p": {"electrons_per_atom": 5.0, "centre_eV": -2.28, "lower_mark_eV": -5.1, "upper_mark_eV": -0.5}}, "shares_within_0.3_eV_of_the_valence_band_top_percent": {"O 2p": 45, "Cl 3p": 38, "Te 5s": 7, "Te 5p": 6, "Sc 3d": 2, "the rest": 2}, "shares_within_0.3_eV_of_the_conduction_band_bottom_percent": {"Te 5p": 54, "Sc 3d": 19, "O 2p": 14, "Cl 3p": 1, "the rest": 12}, "shares_of_the_highest_filled_state_percent": {"O 2p": 49, "Cl 3p": 32, "Te 5s": 8, "Te 5p": 8, "Sc 3d": 2, "the rest": 2}, "shares_of_the_lowest_empty_state_percent": {"Te 5p": 52, "Sc 3d": 22, "O 2p": 13, "the rest": 12}}, "ground_state": {"method": "r²SCAN", "program": "our DFT code", "energy_above_hull_meV_per_atom": 0, "magnetic_order": "none"}, "run_times": {"this_property": ["Our DFT code, r²SCAN single point with density of states (24 atoms, 48 k-points, 504-point k-mesh for the density of states): 53 s on 16 vCPUs (Intel Xeon)."]}}